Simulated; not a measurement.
{"formula": "GdAtCl2", "space_group": "C2/m", "property": "magnetic ground state among collinear orders", "method": {"name": "r²SCAN+rVV10", "program": "dft", "known_error": "On compounds whose moments are Gd's in our tests, it told rightly whether a magnet has a net moment or is an antiferromagnet in 74 of 88, and gave a net moment to 14 of the 68 antiferromagnets."}, "notes": ["The moments are spins alone, and a site's is that within a sphere whose radius is about 0.4 of its atom's shortest bond.", "The values with spin–orbit coupling rest on a further run, with no atom moved and the spins started along c. All the others leave it out.", "Nearly all the compounds of At from which the hull is built are copies of like elements' compounds, so a missing competing phase is likelier than usual.", "Spin–orbit coupling, left out unless a result names it, is strong in At. In our r²SCAN tests it raised four astatides' formation energies by 0.2 eV per At atom, lowered KAtF₄'s by as much, and narrowed the astatides' gaps by up to 0.9 eV.", "The gap of a halide in r²SCAN+rVV10 is typically 25 to 35% too narrow, by our tests.", "With spin–orbit coupling a gap in r²SCAN+rVV10 is usually too narrow, so it needn't be nearer the real one than the gap without."], "caution": "Some of these results are doubtful; see the notes after them.", "structure": {"cell": {"a": 6.794, "b": 13.271, "c": 6.473, "beta": 99.32}, "sites": [["Gd", "4g", 0, 0.1681, 0], ["At", "4i", 0.2291, 0, 0.2842], ["Cl", "8j", 0.2853, 0.1916, 0.7649]], "relaxed_in": "r²SCAN+rVV10", "starting_structure": "a guess, made by putting other elements into another crystal's structure, with its cell estimated from like compounds, by learned potentials and a fit to DFT's volumes"}, "values": {"magnetic_order": "antiferromagnetic", "kind_of_order_is_decided_in_this_method": true, "net_moment_μB_per_formula_unit": 0.0, "site_moments_μB": {"Gd": [6.95, -6.95]}, "with_spin_orbit": {"sizes_of_spin_moments_μB": {"Gd": 6.92}}, "without_it_on_the_same_k_points": {"sizes_of_spin_moments_μB": {"Gd": 6.95}}, "list_of_orders": [{"order": "spins opposed in all of the Gd–Gd pairs at 4.03 Å, all at 4.46 Å and all at 6.49 Å", "energy_meV_per_magnetic_atom": -1.9}, {"order": "the ground state's order (spins opposed in all of the Gd–Gd pairs at 4.03 Å, all at 4.46 Å and none at 6.49 Å)", "energy_meV_per_magnetic_atom": -1.8}, {"order": "spins opposed in all of the Gd–Gd pairs at 4.03 Å, none at 4.46 Å and all at 6.49 Å", "energy_meV_per_magnetic_atom": -1.5}, {"order": "spins opposed in all of the Gd–Gd pairs at 4.03 Å, none at 4.46 Å and none at 6.49 Å", "energy_meV_per_magnetic_atom": -1.5}, {"order": "parallel spins", "energy_meV_per_magnetic_atom": 0}]}, "ground_state": {"method": "r²SCAN+rVV10", "program": "dft", "energy_above_hull_meV_per_atom": 49}, "notes_on_the_results": {"notes": ["By their coarse meshes of k-points, the list's energies can be several meV off.", "Spins are opposed in all of the Gd–Gd pairs at 4.03 Å and in all at 4.46 Å. The spins form alternating (010) layers, 2.2 to 4.5 Å apart.", "This is the lowest state found from 17 collinear starts. The list's distances and energies, per Gd, are from rougher runs with fewer k-points, on the structure relaxed from parallel spins. With the two compared states relaxed and with the full k-points, this state lies 1.8 meV per Gd below parallel spins. The list leaves out further states, from −1.1 up."]}}